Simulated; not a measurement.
{"formula": "Cs3CrS3", "space_group": "Cmce", "property": "Bader charges", "method": {"name": "r²SCAN+rVV10, with Bader's analysis of the density", "program": "our DFT code", "known_error": "In our tests on over 100 crystals, our DFT code's and VASP's mean charges of an element differed by 0.01 e in the median, and by about 0.3 e at most, in perchlorates, where our DFT code's match a calculation with all the electrons."}, "notes": ["Sites are numbered by element in the order of the structure's list, and are given only where an element's atoms differ by 0.05 e or more.", "A Bader charge is not an oxidation state: in a salt it's usually smaller, and in an alloy it also counts how the atoms share the space.", "Our own script averages the atoms' charges, and gives any maximum of the density on a bond between two like atoms of a non-metal or metalloid to those atoms.", "The remaining notes are on the crystal's structure and ground state.", "Without a U, the gap in r²SCAN+rVV10 of a compound with moments on an open d shell can be several times too narrow.", "r²SCAN+rVV10 can choose the wrong magnetic order, or give one to a crystal that really has none."], "caution": "The crystal's structure or ground state is in some doubt; see the notes after the results.", "structure": {"cell": {"a": 19.669, "b": 7.18, "c": 13.357}, "sites": [["Cs", "8f", 0, 0.1225, 0.1881], ["Cs", "16g", 0.1783, 0.14, 0.8731], ["Cr", "8d", 0.4235, 0, 0], ["S", "8f", 0, 0.2142, 0.4408], ["S", "16g", 0.1449, 0.1289, 0.6173]], "relaxed_in": "r²SCAN+rVV10", "starting_structure": "a guess, made by putting other elements into another crystal's structure, and relaxing or resizing it with learned potentials"}, "values": {"mean_charges_e": {"Cs": 0.78, "Cr": 1.29, "S": -1.21}, "charges_of_unlike_sites_e": {"S1": -1.15, "S2": -1.25}, "mean_basin_volumes_Å3": {"Cs": 38.4, "Cr": 11.5, "S": 36.2}}, "ground_state": {"method": "r²SCAN+rVV10", "program": "our DFT code", "energy_above_hull_meV_per_atom": 0, "magnetic_order": "ferromagnetic", "kind_of_order_is_decided_in_this_method": false}, "notes_on_the_results": {"notes": ["The remaining notes are on the crystal's structure and ground state.", "The magnetic order is undecided, since the lowest states are too close to rank with confidence."]}, "run_times": {"this_property": ["Our DFT code, r²SCAN+rVV10 single point with Bader charges (28 atoms, 48 k-points, spin-polarised): 2.2 min on 16 vCPUs (Intel Xeon)."]}}